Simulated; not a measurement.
{"property": "energy of slip along a plane", "host": "GaAs", "host_structure": "zinc-blende", "slip": "slip by 1/6[1 1 -2] on (1 1 1), in the glide set", "condition": "2×10²⁰ free holes per cm³", "series": ["The slip by 1/6[1 1 -2] on (1 1 1), in the glide set in zinc-blende GaAs, by free carriers"], "definition": "It's the generalised stacking-fault energy: the excess over the perfect crystal, for each unit of area, as the crystal above a plane slips on that below. Its highest value is the unstable fault energy, and isn't a dislocation's Peierls barrier. On the straight path the atoms and the cell relax only along the normal. No atom relaxes along the vector, and the plane keeps its smallest cell, so a lower route may exist. The carriers have a uniform background of opposite charge in place of dopants, in the neutral crystal's lattice. The smearing weakens their binding, and a deep level can draw only on the carriers of this short cell.", "method": "r²SCAN, with plane waves and PAW, in a leaning periodic cell of 14 atoms with no vacuum, and one slip plane in its 23 Å. The learned potential PET-MAD mapped 99 shifts, up to 0.8 Å to either side of the straight path, in the unstrained neutral crystal. It found no route over 4% lower, and r²SCAN's top fell by under 2% when it was shaken and freed sideways. The plane waves faded out smoothly about a cutoff of 390 eV, with Gaussian smearing of 0.1 eV, and energies are taken to zero width. It was relaxed on 9×9×1 (generalised) k-points, and its energy is on 20×20×2 (generalised). The DFT code's search for lower electronic states ran on each final structure, and included magnetic ones. HSE06, PBEsol and LDA repeated the highest points and the end as single points on r²SCAN's structures, at 300, 300 and 300 eV. The structures were scaled by 0.999 for PBEsol and 0.989 for LDA, which brings the pure host to that functional's own volume. HSE06 took the coarser mesh, and its energies add r²SCAN's change from that to the finer one. There is no spin–orbit coupling, and no vibration or temperature. Neighbours are listed out to 2.99 Å, or to 1.22 times the nearest one's distance if that is more.", "known_errors": "The energy of slip hasn't been checked against measurements. Cells half as long again moved six curves' tops by 0.3% on average. A search on a wider grid, with about four times the points, found no lower unbroken path for any of 20 curves drawn at random. The effect of strain or of carriers hasn't been checked against measurements.", "geometry_r2SCAN": {"vector_in_the_printed_cells_ang": [2.004, 1.157, 0.0], "its_length_ang": 2.314, "gap_between_the_atomic_planes_ang": 0.818}, "straight_path": {"highest_energy_mJ_per_m2": {"r2SCAN": 1253, "HSE06": 1259, "PBEsol": 1226, "LDA": 1290}, "agreement": "The methods agree on the sign. They span 64, or 5% of their mean size.", "its_share_of_the_vector": 0.5, "steepest_slope_r2SCAN_GPa": 17.29, "curve_r2SCAN": {"share_of_the_vector": [0.1, 0.2, 0.3, 0.4, 0.5, 0.6, 0.7, 0.8, 0.9, 1.0], "energy_mJ_per_m2": [201, 584, 942, 1173, 1253, 1185, 966, 619, 245, 51.7], "restoring_stress_GPa": [14.74, 17.15, 13.09, 6.72, 0.26, -6.2, -12.62, -16.72, -14.29, 0.0], "expansion_along_the_normal_ang": [0.04, 0.12, 0.18, 0.23, 0.25, 0.23, 0.2, 0.13, 0.07, 0.04], "shortest_distance_across_the_plane_ang": ["As–Ga 2.38", "As–Ga 2.34", "As–Ga 2.32", "As–Ga 2.31", "As–Ga 2.31", "As–Ga 2.32", "As–Ga 2.32", "As–Ga 2.34", "As–Ga 2.38", "As–Ga 2.46"]}, "at_the_highest_point_r2SCAN": {"on_the_coarser_mesh_mJ_per_m2": 1252, "nearest_inequivalent_atoms": [{"element": "As", "height_ang": -3.82, "neighbours_ang": "4 Ga at 2.453", "bader_charge_e": -0.75}, {"element": "Ga", "height_ang": -3.01, "neighbours_ang": "1 As at 2.428, 3 As at 2.452", "bader_charge_e": 0.8}, {"element": "As", "height_ang": -0.58, "neighbours_ang": "2 Ga at 2.313, 1 Ga at 2.428", "bader_charge_e": -0.8}, {"element": "Ga", "height_ang": 0.58, "neighbours_ang": "2 As at 2.313, 1 As at 2.420", "bader_charge_e": 0.76}, {"element": "As", "height_ang": 3.0, "neighbours_ang": "1 Ga at 2.420, 3 Ga at 2.455", "bader_charge_e": -0.76}, {"element": "Ga", "height_ang": 3.82, "neighbours_ang": "1 As at 2.445, 3 As at 2.455", "bader_charge_e": 0.78}], "cell_ang": [[4.008, 0.0, 0.0], [2.004, 3.471, 0.0], [-1.002, 1.735, 23.156]], "atoms_ang": ["Ga 2.004 1.157 0.338", "As 2.004 1.157 2.788", "Ga 4.008 2.314 3.605", "As 4.008 2.314 6.059", "Ga 2.004 3.471 6.870", "As 2.004 3.471 9.299", "Ga 3.006 1.735 10.454", "As 3.006 1.735 12.874", "Ga 1.002 2.892 13.695", "As 1.002 2.892 16.140", "Ga 3.006 4.049 16.962", "As 3.006 4.049 19.408", "Ga 3.006 1.735 20.227", "As 3.006 1.735 22.676"]}}, "energy_at_the_straight_path's_end_mJ_per_m2": {"r2SCAN": 51.7, "HSE06": 43.6, "PBEsol": 47.5, "LDA": 50.3}, "perfect_crystal_r2SCAN": {"space_group": "F-43m (216)", "unstrained_cell_to_which_the_indices_refer": {"a_ang": 5.668, "b_ang": 5.668, "c_ang": 5.668, "alpha": 90.0, "beta": 90.0, "gamma": 90.0}, "bulk_modulus_at_fixed_shape_and_sites_GPa": 72, "unstrained_gap_eV": 0.96, "atoms": [{"element": "Ga", "neighbours_ang": "4 As at 2.454", "bader_charge_e": 0.77}, {"element": "As", "neighbours_ang": "4 Ga at 2.454", "bader_charge_e": -0.76}]}, "run_times": ["r²SCAN relaxation of the perfect crystal, in the DFT code (2 atoms): 9 s on 8 vCPUs (AMD EPYC).", "a search of paths of slip on the learned potential PET-MAD (8 atoms): 17 s on 16 vCPUs (Intel Xeon).", "r²SCAN single points of the perfect crystal, in the DFT code (14 atoms): 71 s on 8 vCPUs (AMD EPYC).", "r²SCAN relaxations and single points along a slip, in the DFT code, 2 runs (14 atoms): 153 to 770 s each on 16 vCPUs (AMD EPYC).", "HSE06 single points on r²SCAN's structures, in the DFT code (14 atoms): 235 s on 16 vCPUs (AMD EPYC).", "PBEsol search for the perfect crystal's volume, in the DFT code (2 atoms): 3 s on 8 vCPUs (AMD EPYC).", "PBEsol single points on r²SCAN's structures, in the DFT code (14 atoms): 98 s on 16 vCPUs (AMD EPYC).", "LDA search for the perfect crystal's volume, in the DFT code (2 atoms): 4 s on 8 vCPUs (AMD EPYC).", "LDA single points on r²SCAN's structures, in the DFT code (14 atoms): 69 s on 16 vCPUs (AMD EPYC)."]}